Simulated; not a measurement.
{"title": "Diffusion of Br through Al₃Sc, as an interstitial", "series": ["Br in intermetallic compounds, between the sites", "Light impurities in Al₃Sc, between the sites"], "method": "Plane-wave PAW DFT in VASP 6.6.1, in a neutral periodic cell of the ideal crystal, of fixed size, with no spin–orbit coupling. The supercells have no spin, though PBEsol tested the guest's main structures for a moment. The learned potentials PET-OMat-S 1.0 and PET-MAD-S 1.6 proposed structures and shaped the optimiser's steps, and give none of the values. r²SCAN relaxed them with quicker settings: a coarse 2×2×2 k-mesh, a smearing of 0.2 eV, a cutoff of 400 eV, and softer PAW datasets, some with fewer semicore shells. Those also gave the guest's force constants, by central differences with the host held still. Its final energies are single points at 500 eV, with the recommended or harder datasets, on a 5×5×5 mesh in the coarse mesh's density (Harris's energy), extrapolated from a smearing of 0.1 eV to none. For those each structure was given any symmetry that it had within 0.1 Å, and stretched to those datasets' lattice, which was relaxed at 800 eV. r²SCAN+rVV10, PBEsol and RPBE gave single points at those structures on the coarse mesh, stretched to each one's own lattice (for r²SCAN+rVV10 only to first order, by the pressure), and take r²SCAN's correction for the mesh and its force constants. Each relaxed its own gases and elements.", "search": "Between them the potentials found 12 forms and tried 117 paths. r²SCAN's runs on those that could matter numbered 11 for single points, 2 for relaxations and 4 for searches for saddles. Each new saddle that converged was followed down to its ends. Twenty random cases were searched again, harder and from another seed but with the same potentials. They gave no path that was over 0.02 eV (1%) lower. The guest may push out a host atom that stays near, but the crystal has no other defect. In a real film, grain boundaries are often much faster than the lattice.", "definitions": "A migration barrier is the highest saddle of the lowest path found on which the guest can travel without end in those directions, over its lowest form. Directions are on the conventional cell's three axes. The diffusivity is a lone interstitial's, from harmonic transition-state theory for each hop found, summed over the crystal's network of them. It counts only the guest's own vibrations, and leaves out the host's, tunnelling, recrossing, expansion, melting and changes of phase. The theory fails where a barrier is under a few kT, and an error of 0.1 eV is 0.75 decades at 400 °C. The activation energy and D₀ are those of the tangent to ln D against 1/kT. The permeability is the interstitials' steady flux times a film's thickness, with 1 bar of each named gas on one side and no guest on the other. It assumes a dilute solution, surfaces in equilibrium with the gases, and that no compound of the guest forms, so under a reactive gas it's only a coefficient, to be scaled down to the guest's real activity. A relaxation volume is the defect's swelling of the crystal at a fixed shape: the rise in the cell's pressure times its volume, over the bulk modulus for an even scaling of the perfect crystal. A free crystal's can differ much where the crystal is anisotropic or its atoms shift under pressure, and a small one even in sign. The strain energy is roughly what the even swelling would release, and hasn't been taken off.", "known_errors": "We found no sound measurement for this sort of guest and host, so these values are unchecked. In tests, a still finer mesh moved barriers by up to 0.04 eV (3%) in eight cases, harder datasets at 600 eV by up to 0.01 eV (1%) in six, and a self-consistent density by as much in five. The fine mesh's own correction can be 0.2 eV (about 10%), so the path that the coarse one chose may not be quite the lowest. The cell's size wasn't tested. Relaxation volumes come from the coarse mesh, and were up to 12% off for five interstitials, and probably about 20% for copper's vacancy, though one doubtful test gave 50%. A hop that seemed to lie well under the highest had only one single point, which can miss its top.", "doubts": ["Some of these results are doubtful; see the notes after them."], "host": {"name": "Al₃Sc", "structure": "Cu₃Au type", "space_group": "Pm-3m (221)", "r²SCAN lattice constants, Å": [4.087, 4.087, 4.087], "r²SCAN bulk modulus, under a uniform stretch with no relaxation, GPa": 92, "supercell": "108 sites, about 12 Å or more from their images", "formation energy, eV per atom": {"r²SCAN": -0.49, "r²SCAN+rVV10": -0.49, "PBEsol": -0.47, "RPBE": -0.44}, "r²SCAN mean Bader charges, e": {"Al": -0.42, "Sc": 1.25}}, "traps": "In r²SCAN, the Al vacancy binds this guest by 3.68 eV. In r²SCAN, the Sc vacancy binds this guest by 2.38 eV. With vacancies in equilibrium, r²SCAN has at most about 10^-16 of the guests as interstitials at 400 °C. So a measured diffusivity would be that much lower, unless the guest moves faster with vacancies, which wasn't calculated. Such traps lower the effective diffusivity, but not the steady permeation by interstitials.", "values": {"migration barrier in all three dimensions, eV": {"static": {"r²SCAN": 1.51, "r²SCAN+rVV10": 1.51, "PBEsol": 1.13, "RPBE": 1.37}, "with zero-point energies": {"r²SCAN": 1.52, "r²SCAN+rVV10": 1.52, "PBEsol": 1.14, "RPBE": 1.38}}, "agreement": "r²SCAN, r²SCAN+rVV10, PBEsol and RPBE put the lowest static barrier from 1.13 to 1.51 eV, a spread of 25% of r²SCAN's value.", "diffusivity": {"log₁₀ D, with D in m²/s": {"100 °C": {"r²SCAN": -28.0, "r²SCAN+rVV10": -28.0, "PBEsol": -22.8, "RPBE": -26.0}, "400 °C": {"r²SCAN": -18.9, "r²SCAN+rVV10": -18.8, "PBEsol": -16.0, "RPBE": -17.8}, "800 °C": {"r²SCAN": -14.6, "r²SCAN+rVV10": -14.6, "PBEsol": -12.8, "RPBE": -14.0}}, "activation energy at 400 °C, eV": {"r²SCAN": 1.51, "r²SCAN+rVV10": 1.51, "PBEsol": 1.13, "RPBE": 1.37}, "log₁₀ D₀ at 400 °C, with D₀ in m²/s": {"r²SCAN": -7.5, "r²SCAN+rVV10": -7.5, "PBEsol": -7.5, "RPBE": -7.5}}, "log₁₀ of the permeability, in atoms m⁻¹ s⁻¹": {"under Br₂": {"100 °C": {"r²SCAN": -60.6, "r²SCAN+rVV10": -58.7, "PBEsol": -53.4, "RPBE": -58.2}, "400 °C": {"r²SCAN": -25.8, "r²SCAN+rVV10": -24.8, "PBEsol": -21.8, "RPBE": -24.5}, "800 °C": {"r²SCAN": -9.6, "r²SCAN+rVV10": -9.0, "PBEsol": -7.1, "RPBE": -8.8}}, "under HBr and H₂": {"100 °C": {"r²SCAN": -68.3, "r²SCAN+rVV10": -66.3, "PBEsol": -60.9, "RPBE": -65.1}, "400 °C": {"r²SCAN": -30.2, "r²SCAN+rVV10": -29.2, "PBEsol": -26.2, "RPBE": -28.5}, "800 °C": {"r²SCAN": -12.5, "r²SCAN+rVV10": -11.9, "PBEsol": -10.0, "RPBE": -11.4}}}}, "the lowest form, in r²SCAN": {"form": "The guest is on a site of Al, 0.43 Å from its centre. An atom of Al (2.8 Å from the guest) lies off the sites, or shares one.", "guest's nearest atoms' distances, Å": {"Al": [2.77, 2.8, 2.8, 2.8, 2.8, 3.52, 3.52, 3.52, 3.52], "Sc": [2.92, 2.92, 2.92, 2.92]}, "guest's Bader charge, e": -1.09, "guest's Bader volume, Å³": 23.7, "quanta of the guest's vibrations, meV": [11, 11, 15], "relaxation volume, Å³": 37.2, "strain energy of the fixed cell, eV": 0.22, "atoms around the guest (x y z from it, Å)": "Al 0.00 0.00 -2.77; Al 0.00 -2.20 1.73; Al -2.20 0.00 1.73; Al 2.20 0.00 1.73; Al 0.00 2.20 1.73; Sc -2.04 -2.04 -0.44; Sc 2.04 -2.04 -0.44; Sc -2.04 2.04 -0.44; Sc 2.04 2.04 -0.44"}, "the highest saddle for travel in all three dimensions, in r²SCAN": {"on a hop in which": "an atom of Al moves 2.14 Å and the guest moves 2.05 Å", "form": "The guest lies 1.41 Å from the nearest site, which is one of Al. Site with no atom of its own within 0.7 Å: Al (1.4 Å from the guest). An atom of Al (2.2 Å from the guest) lies off the sites, or shares one.", "guest's nearest atoms' distances, Å": {"Al": [2.25, 2.3, 2.8], "Sc": [2.51, 2.51]}, "guest's Bader charge, e": -1.35, "guest's Bader volume, Å³": 22.2, "quanta of the guest's vibrations across the path, meV": [27, 31], "relaxation volume, Å³": 42.3, "strain energy of the fixed cell, eV": 0.28, "atoms around the guest (x y z from it, Å)": "Al 2.11 0.00 -0.78; Al -1.14 0.00 1.99; Sc -0.84 -2.29 -0.58; Sc -0.84 2.29 -0.58; Al -0.83 0.00 -2.67; Al -2.90 0.00 -0.54; Al 1.37 -2.21 1.55; Al 1.37 2.21 1.55"}, "path": {"about": "These hops can be repeated without end, with any steps between forms that differ by under 0.35 Å, which are taken to have no barrier and aren't listed. Energies here are r²SCAN's with the quicker settings, which can be 0.1 eV or more off, over form A, which is the lowest. A form with no energy wasn't fully relaxed in DFT, and its shape may be a learned potential's.", "forms": {"A": {"energy, eV": 0.0, "form": "The guest is on a site of Al, 0.43 Å from its centre. An atom of Al (2.8 Å from the guest) lies off the sites, or shares one.", "guest's nearest atoms' distances, Å": {"Al": [2.77, 2.8, 2.8, 2.8, 2.8, 3.52, 3.52, 3.52, 3.52], "Sc": [2.92, 2.92, 2.92, 2.92]}}, "B": {"energy, eV": null, "form": "The guest lies 1.37 Å from the nearest site, which is one of Al. Site with no atom of its own within 0.7 Å: Al (1.4 Å from the guest). An atom of Al (2.3 Å from the guest) lies off the sites, or shares one.", "guest's nearest atoms' distances, Å": {"Al": [2.28, 2.48, 2.49, 2.89], "Sc": [2.48, 2.48]}}}, "hops": [{"from": "A", "to": "B", "in which": "an atom of Al moves 2.14 Å and the guest moves 2.05 Å", "top, eV": 1.39}, {"from": "B", "to": "A", "in which": "an atom of Al moves 2.14 Å and the guest moves 2.05 Å", "top, eV": 1.39}]}, "notes_on_the_results": {"doubts": ["The fixed cell holds 0.28 eV of strain with the highest saddle, and in a larger one its energy would probably be lower by half of that or more."]}, "run_times": ["a perfect crystal, relaxed in r²SCAN in VASP, 4 runs (1 to 4 atoms): 45 to 265 s each on 32 vCPUs (AMD EPYC).", "a perfect crystal, relaxed in PBEsol in VASP, 3 runs (1 to 4 atoms): 27 to 106 s each on 32 vCPUs (AMD EPYC).", "a perfect crystal, relaxed in RPBE in VASP, 3 runs (1 to 4 atoms): 27 to 97 s each on 32 vCPUs (AMD EPYC).", "a perfect crystal, relaxed in r²SCAN+rVV10 in VASP, 3 runs (1 to 4 atoms): 52 to 306 s each on 32 vCPUs (AMD EPYC).", "a reference gas, relaxed in r²SCAN in VASP, with its vibrations, 3 runs (2 atoms): 171 to 225 s each on 16 vCPUs (AMD EPYC).", "a reference gas, relaxed in PBEsol in VASP, with its vibrations, 3 runs (2 atoms): 78 to 195 s each on 16 vCPUs (AMD EPYC).", "a reference gas, relaxed in RPBE in VASP, with its vibrations, 3 runs (2 atoms): 80 to 177 s each on 16 vCPUs (AMD EPYC).", "a reference gas, relaxed in r²SCAN+rVV10 in VASP, with its vibrations, 3 runs (2 atoms): 389 to 766 s each on 16 vCPUs (AMD EPYC).", "single points in r²SCAN and r²SCAN+rVV10 in VASP, with Bader charges by critic2, and r²SCAN's levels on the fine mesh, 3 runs (108 to 109 atoms): 1,642 to 3,570 s each on 32 vCPUs (AMD EPYC, Intel Xeon).", "a PBEsol single point in VASP, on the coarse mesh, 3 runs (108 to 109 atoms): 295 to 322 s each on 16 vCPUs (AMD EPYC, Intel Xeon).", "a RPBE single point in VASP, on the coarse mesh, 3 runs (108 to 109 atoms): 428 to 567 s each on 16 vCPUs (AMD EPYC).", "a search for forms and paths with the learned potential PET-OMat-S 1.0, which only proposes structures (109 atoms): 1,250 s on 8 vCPUs (AMD EPYC).", "a search for forms and paths with the learned potential PET-MAD-S 1.6, which only proposes structures (109 atoms): 2,664 s on 8 vCPUs (AMD EPYC).", "the choice of the next runs, with any further paths from the learned potential PET-OMat-S 1.0, 5 runs: 2 to 4 s each on 4 vCPUs (AMD EPYC, Intel Xeon).", "a r²SCAN single point in VASP, to screen a proposed structure, 11 runs (109 atoms): 423 to 1,158 s each on 16 vCPUs (AMD EPYC, Intel Xeon).", "a r²SCAN relaxation in VASP, with the guest's force constants, 2 runs (109 atoms): 1,177 to 1,550 s each on 32 vCPUs (AMD EPYC).", "a r²SCAN search for a saddle in VASP, with the guest's force constants and a descent to its ends, 2 runs (109 atoms): 1,793 to 2,220 s each on 32 vCPUs (AMD EPYC, Intel Xeon).", "a r²SCAN search for a saddle in VASP, from an elastic band, with the guest's force constants and a descent to its ends, 2 runs (109 atoms): 3,968 to 24,407 s each on 32 vCPUs (AMD EPYC).", "PBEsol single points in VASP, with and without spin, 2 runs (109 atoms): 899 to 952 s each on 16 vCPUs (AMD EPYC)."]}